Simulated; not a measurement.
{"formula": "VWP4", "space_group": "Cm", "property": "magnetic ordering temperature, exchange couplings and magnons", "method": {"name": "r²SCAN linear response, with a classical Monte Carlo", "program": "The DFT code and UppASD 6.0.2"}, "notes": ["The spins are turned slightly, with all the electrons free to relax, and the energy is mapped on E = −Σ J e·e over pairs of unit vectors, so a positive J favours parallel spins.", "The model leaves out anisotropy, which can hold a collinear order against a small gain.", "The Curie–Weiss temperature is much rougher than an ordering temperature, and can have the wrong sign where couplings compete.", "A coupling's neighbours are the number of such pairs that an atom of its first site has, on average.", "The values leave out spin–orbit coupling."], "caution": "Some of these results are doubtful; see the notes after them.", "structure": {"cell": {"a": 8.482, "b": 3.166, "c": 7.292, "beta": 119.2}, "sites": [["V", "2a", 0, 0, 0], ["W", "2a", 0.3172, 0, 0.4045], ["P", "2a", 0.0211, 0, 0.6812], ["P", "2a", 0.302, 0, 0.7369], ["P", "2a", 0.5572, 0, 0.2954], ["P", "2a", 0.7567, 0, 0.101]], "relaxed_in": "r²SCAN", "starting_structure": "a guess, made by putting other elements into another crystal's structure, and relaxing or resizing it with learned potentials"}, "values": {"curie_temperature_K": null, "mean_field_temperature_K": null, "curie_weiss_temperature_K": 139, "model_keeps_the_order": false, "magnon_bandwidth_meV": null, "mean_spins_with_what_they_induce_μB": {"V": 0.59}, "chief_couplings": [{"pair": "V–V", "distance_Å": 3.17, "neighbours": 2, "J_meV": 12.4}, {"pair": "V–V", "distance_Å": 4.53, "neighbours": 4, "J_meV": 1.5}, {"pair": "V–V", "distance_Å": 6.59, "neighbours": 4, "J_meV": 0.45}, {"pair": "V–V", "distance_Å": 7.29, "neighbours": 2, "J_meV": -1.0}, {"pair": "V–V", "distance_Å": 7.95, "neighbours": 4, "J_meV": 0.6}, {"pair": "V–V", "distance_Å": 7.97, "neighbours": 4, "J_meV": 0.8}]}, "ground_state": {"method": "r²SCAN", "program": "dft", "energy_above_hull_meV_per_atom": 10, "magnetic_order": "ferromagnetic"}, "notes_on_the_results": {"notes": ["In this calculation it is a metal. The moment on W (0.14 μB) counts as induced, and not as a spin. Induced moments are by Hirshfeld's partitioning.", "All of one atom's couplings add up to: V +36.1 meV. The model fades them out between 12 and 24 Å, and each sum is of the faded ones, though the chief couplings are given whole.", "Cooled in UppASD, the model ends in a spiral with a period of about 45 Å, 0.25 meV per spin below this order. That gain is 1.4% of the cooled state's energy. In that state the V–V pairs at 7.95 Å that are parallel in this order have a mean cosine of +0.64, and the V–V pairs at 10.19 Å that are parallel in this order have a mean cosine of +0.55.", "In a classical Monte Carlo (UppASD) the cooled state orders at 89 K, against 141 K in mean field. Since that state isn't the collinear order that was calculated, neither of its temperatures is given as a value. Moments this small change their size as they turn, which the model leaves out, so the temperatures may be wrong by a factor of two or more.", "The response is on a k-mesh of 1,152 points, with a smearing of 0.1 eV.", "A metal's distant couplings converge slowly. In our test on 142 metals of up to 16 atoms, by the force theorem, a k-mesh 1.5 times as fine, with the couplings faded out by 36 Å, changed the mean-field temperature by a median 1%. It changed those stiffnesses and magnon speeds that we would give as values by a median 3%, and one in ten by over 14%, and it reversed the order's stability against small turns in 9 of the metals.", "The remaining notes are on the crystal's structure and ground state.", "DFT often gives a metal weak moments that the real one lacks, so this one's may not be real."]}, "run_times": {"this_property": ["r²SCAN single point (6 atoms, 200 k-points, spin-polarised, light settings): 9 s on 4 vCPUs (AMD EPYC).", "r²SCAN single point with exchange couplings (6 atoms, 1,152 k-points, spin-polarised): 4.4 min on 8 vCPUs (Intel Xeon).", "UppASD, classical Heisenberg Monte Carlo temperature scan with the model's ground state (1 spin and 341 couplings per cell, supercells of some thousands of spins): 9.5 min on 2 vCPUs (AMD EPYC).", "Together these used 55 vCPU-minutes."]}}